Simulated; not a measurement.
{"property": "how strain changes a point defect's energies", "host": "α-Al2O3", "formula": "Al2O3", "defect": "Zn on a site of Al paired with Zn on a site of Al", "symbol": "Zn_Al–Zn_Al", "method": "Plane-wave PAW DFT, in a supercell of 190 sites with one k-point away from Γ, Gaussian smearing of 0.01 eV and no symmetry, at 0 K and without vibrations, dispersion or spin–orbit coupling. Each charge starts from its own lowest site, structure and spin, which a search of many sites, rebonded shapes and random moves had found in r²SCAN and HSE06, without strain and with an older build. HSE06 relaxed the atoms to 0.005 eV/Å without strain, and to 0.01 at each strain of the series. DD-r²SCAN, r²SCAN and HSEsol each moved the atoms again, without strain. Each method has its own lattice and elastic constants, and its cutoff's middle is 510 eV in HSE06, 570 eV in DD-r²SCAN, 570 eV in r²SCAN and 570 eV in HSEsol. DD-r²SCAN is a dielectric-dependent global hybrid on r²SCAN, whose 32.2% of exact exchange is the inverse of r²SCAN's optical permittivity. G₀W₀ gives only the slope of the host's gap, on r²SCAN's orbitals and lattice and among 4×4×4 k-points. Each relaxed cell was searched for lower electronic states, with an open shell's net spin held. A strained one starts from the unstrained structure and magnetic order, so another form may come lower under strain. Dipoles come from the stress less the perfect supercell's, averaged over the defect's own symmetry. Charged formation energies have Kumagai and Oba's correction, with r²SCAN's static permittivity and its slope in the strain. Their dipoles take the band edge's own slope, in place of the program's estimated offset.", "known_error": "Against measurements, and as a share of their mean size, HSE06 missed the volumes of 12 dopants in Si, Ge, GaAs and diamond by 20% on average, the pressure shifts of 16 levels in Si, Ge, GaAs and InP by 19%, and the traceless dipoles of 6 defects in Si and diamond by 26%, with every clear sign right. Most of those levels' shifts are largely the band's own. No other host was checked, and so no oxide or nitride.", "definitions": "Strain and stress are positive in tension. The conventional cell's a lies along x and its b in the plane of x and y, and tensors are listed as xx, yy, zz, yz, xz and xy. The elastic dipole is minus the formation energy's slope in the strain, with the atoms' chemical potentials fixed. The relaxation volume is that energy's slope in the pressure, where 1 Å³ is 6.24 meV/GPa. It's the crystal's change of volume at a fixed number of sites. An atom's listed neighbours are only its nearest, and may leave out bonds that are over about a tenth longer. A charged defect's values depend on where its electrons go, and have the Fermi level tied to the valence band's top unless they name the conduction band. Where a strain splits either edge, dipoles and slopes take its mean, while the series takes the highest valence state and the lowest conduction one. Under biaxial strain the crystal is a film on the named plane with a free face, and under uniaxial stress a bar along the named direction with free sides, both by linear elasticity. Slopes are for the printed orientation under each equivalent plane or direction. The series takes at each sign the one that lowers the energy most, as if the defect could turn. Each charge is oriented and turned by itself, so the difference of two charges' printed slopes needn't be a level's. The values hold only for the printed form and its copies under the host's symmetry. Any form on an unlike site or along an unlike bond wasn't strained, though it can lie close in energy and have slopes of the other sign.", "notes": ["At the charge +1: Another spin lay close in the search, so the spin is uncertain.", "By the search it can also take the charge -2 and +2, at which it wasn't strained.", "All the methods share a supercell and k-point that needn't have the host's symmetry. Where an unpaired electron has nearly equal orbitals to choose from, that can pick one or turn the dipole.", "DD-r²SCAN has no value for the charge +1, since its spin was shared out differently."], "host_crystal": {"space_group": "R-3c", "a_b_c_Å": {"HSE06": [4.753, 4.753, 12.98], "DD-r²SCAN": [4.719, 4.719, 12.89], "r²SCAN": [4.759, 4.759, 12.996], "HSEsol": [4.73, 4.73, 12.906]}, "volume_per_atom_Å3": {"HSE06": 8.46, "DD-r²SCAN": 8.29, "r²SCAN": 8.5, "HSEsol": 8.34}, "bulk_modulus_GPa": {"HSE06": 258, "DD-r²SCAN": 277, "r²SCAN": 255, "HSEsol": 266}, "elastic_constants_in_HSE06_GPa": {"C11": 500, "C12": 166, "C13": 121, "C14": 21, "C24": -21, "C33": 503, "C44": 150, "C56": 21, "C66": 167}, "band_gap_eV": {"HSE06": 8.17, "DD-r²SCAN": 10.51, "r²SCAN": 7.15, "HSEsol": 8.29}, "gap_under_pressure_meV_per_GPa": {"HSE06": 51.3, "DD-r²SCAN": 50.2, "r²SCAN": 49.6, "HSEsol": 49.6, "G₀W₀": 56.8}, "dipole_to_add_per_unit_charge_for_the_conduction_band_in_HSE06_eV": [17.6, 17.6, 5.3, 0.0, 0.0, 0.0]}, "states": [{"charge": 1, "net_spin_μB": 3, "structure_in_HSE06": {"point_group_within_0.04_Å": "1", "in_words": "One Zn has 6 O at 1.91 to 2.17 Å, and lies on a site of Al, which in the perfect crystal has 6 neighbours at a mean 1.91 Å. One Zn has 6 O at 1.92 to 2.08 Å, and lies on a site of Al, which in the perfect crystal has 6 neighbours at a mean 1.91 Å. The largest moments, in μB, are 0.46 on O, 0.38 on O, 0.28 on O and 0.24 on O.", "nearest_atoms_Å": ["Zn 0.00 1.39 1.11", "Zn 0.00 -1.39 -1.11", "O 0.76 -2.96 -1.87", "O 1.74 1.49 0.30", "O -0.98 2.81 0.28", "O 0.97 0.10 -1.87", "O -1.77 -1.28 -1.86", "O -0.85 -0.26 0.35", "O 0.70 0.07 2.53", "O -1.51 1.38 2.51", "O 1.45 -1.35 0.37", "O 0.77 2.66 2.56", "O -0.75 -2.73 0.42"]}, "Bader_charges_and_volumes_in_HSE06": "Zn +1.47 e and 7.7 Å³; Zn +1.48 e and 7.6 Å³; the perfect host's Al +2.59 e and 3.1 Å³; the perfect host's O -1.72 e and 12.0 Å³", "elastic_dipole_eV": {"HSE06": [11.6, 12.8, 18.5, 1.3, 0.2, 1.1], "r²SCAN": [9.6, 11.3, 17.7, 0.3, 0.0, 0.7], "HSEsol": [10.1, 11.5, 17.4, 1.2, 0.2, 0.8]}, "relaxation_volume_Å3": {"HSE06": 9.0, "r²SCAN": 8.2, "HSEsol": 7.9}, "relaxation_volume_with_the_Fermi_level_at_the_conduction_band_Å3": {"HSE06": 17.2, "r²SCAN": 16.1, "HSEsol": 15.9}, "slopes_of_the_formation_energy": {"meV_per_%_of_biaxial_strain": {"(0 0 1)": {"HSE06": -155, "r²SCAN": -126, "HSEsol": -129}}, "meV_per_%_of_strain_under_uniaxial_stress": {"[1 0 0]": {"HSE06": -44, "r²SCAN": -33, "HSEsol": -35}, "[0 1 0]": {"HSE06": -47, "r²SCAN": -42, "HSEsol": -42}, "[1 1 0]": {"HSE06": -71, "r²SCAN": -58, "HSEsol": -59}}}}, {"charge": 0, "net_spin_μB": 2, "structure_in_HSE06": {"point_group_within_0.04_Å": "-1", "in_words": "One Zn has 6 O at 1.91 to 2.16 Å, and lies on a site of Al, which in the perfect crystal has 6 neighbours at a mean 1.91 Å. A second has the same distances. The largest moments, in μB, are 0.55 on O and 0.55 on O.", "nearest_atoms_Å": ["Zn 1.24 0.71 0.33", "Zn -1.24 -0.71 -0.33", "O -2.97 -0.56 -1.11", "O 2.97 0.56 1.11", "O 0.39 2.27 1.08", "O -0.39 -2.27 -1.08", "O -0.27 0.77 -1.21", "O 0.27 -0.77 1.21", "O 1.95 -0.59 -1.15", "O -1.95 0.59 1.15", "O -1.91 -2.01 1.18", "O 1.91 2.01 -1.18"]}, "Bader_charges_and_volumes_in_HSE06": "Zn +1.43 e and 7.8 Å³; Zn +1.43 e and 7.8 Å³", "elastic_dipole_eV": {"HSE06": [16.2, 17.1, 16.0, -3.3, -2.2, -1.8], "DD-r²SCAN": [20.3, 19.1, 18.3, -5.1, -1.3, -2.8], "r²SCAN": [13.4, 14.4, 13.2, -1.0, -1.1, -0.6], "HSEsol": [14.2, 15.8, 14.1, -2.7, -2.5, -1.0]}, "relaxation_volume_Å3": {"HSE06": 10.2, "DD-r²SCAN": 11.1, "r²SCAN": 8.6, "HSEsol": 8.8}, "slopes_of_the_formation_energy": {"meV_per_%_of_biaxial_strain": {"(0 0 1)": {"HSE06": -256, "DD-r²SCAN": -306, "r²SCAN": -216, "HSEsol": -229}}, "meV_per_%_of_strain_under_uniaxial_stress": {"[1 0 0]": {"HSE06": -90, "DD-r²SCAN": -125, "r²SCAN": -71, "HSEsol": -75}, "[0 1 0]": {"HSE06": -106, "DD-r²SCAN": -128, "r²SCAN": -84, "HSEsol": -91}, "[1 1 0]": {"HSE06": -73, "DD-r²SCAN": -71, "r²SCAN": -74, "HSEsol": -76}}}}, {"charge": -1, "net_spin_μB": 1, "structure_in_HSE06": {"point_group_within_0.04_Å": "1", "in_words": "One Zn has 6 O at 1.93 to 2.15 Å, and lies on a site of Al, which in the perfect crystal has 6 neighbours at a mean 1.91 Å. One Zn has 6 O at 1.92 to 2.15 Å, and lies on a site of Al, which in the perfect crystal has 6 neighbours at a mean 1.91 Å. The largest moments, in μB, are 0.44 on O and 0.12 on O.", "nearest_atoms_Å": ["Zn 0.02 -1.40 -1.09", "Zn -0.02 1.40 1.09", "O 0.77 2.97 1.84", "O 1.79 -1.50 -0.33", "O -1.02 -2.84 -0.32", "O -1.81 1.25 1.84", "O 0.98 -0.10 1.82", "O -0.86 0.22 -0.39", "O 0.77 -2.66 -2.59", "O -1.52 -1.37 -2.57", "O -0.74 2.69 -0.44", "O 1.49 1.35 -0.45", "O 0.72 -0.04 -2.60"]}, "Bader_charges_and_volumes_in_HSE06": "Zn +1.41 e and 7.8 Å³; Zn +1.43 e and 7.8 Å³", "elastic_dipole_eV": {"HSE06": [22.1, 18.3, 8.9, -1.5, -1.0, 0.1], "DD-r²SCAN": [24.2, 21.5, 9.5, -1.5, -1.0, 0.3], "r²SCAN": [20.7, 16.9, 7.7, -1.5, -0.5, 0.2], "HSEsol": [21.2, 17.3, 7.8, -1.6, -1.0, 0.1]}, "relaxation_volume_Å3": {"HSE06": 10.0, "DD-r²SCAN": 10.5, "r²SCAN": 9.3, "HSEsol": 9.1}, "relaxation_volume_with_the_Fermi_level_at_the_conduction_band_Å3": {"HSE06": 1.8, "DD-r²SCAN": 2.4, "r²SCAN": 1.4, "HSEsol": 1.2}, "slopes_of_the_formation_energy": {"meV_per_%_of_biaxial_strain": {"(0 0 1)": {"HSE06": -361, "DD-r²SCAN": -411, "r²SCAN": -339, "HSEsol": -345}}, "meV_per_%_of_strain_under_uniaxial_stress": {"[1 0 0]": {"HSE06": -155, "DD-r²SCAN": -165, "r²SCAN": -147, "HSEsol": -149}, "[0 1 0]": {"HSE06": -110, "DD-r²SCAN": -130, "r²SCAN": -103, "HSEsol": -105}, "[1 1 0]": {"HSE06": -116, "DD-r²SCAN": -140, "r²SCAN": -109, "HSEsol": -111}}}}], "levels": [{"transition": "(+1/0)", "notes": ["These charges' lowest forms are different centres, on unlike sites, along unlike axes or with their parts exchanged. So this level and its shifts hold only if the defect can move from one to the other."], "above_the_valence_band_eV": {"HSE06": 0.56, "r²SCAN": 0.28, "HSEsol": 0.61}, "growth_of_its_distance_from_the_valence_band_meV_per_GPa": {"HSE06": 8, "r²SCAN": 2, "HSEsol": 6}, "growth_of_its_distance_from_the_conduction_band_meV_per_GPa": {"HSE06": 44, "r²SCAN": 47, "HSEsol": 44}}, {"transition": "(0/-1)", "notes": ["These charges' lowest forms are different centres, on unlike sites, along unlike axes or with their parts exchanged. So this level and its shifts hold only if the defect can move from one to the other."], "above_the_valence_band_eV": {"HSE06": 1.01, "DD-r²SCAN": 2.02, "r²SCAN": 0.67, "HSEsol": 0.99}, "growth_of_its_distance_from_the_valence_band_meV_per_GPa": {"HSE06": -1, "DD-r²SCAN": -4, "r²SCAN": 5, "HSEsol": 2}, "growth_of_its_distance_from_the_conduction_band_meV_per_GPa": {"HSE06": 52, "DD-r²SCAN": 54, "r²SCAN": 45, "HSEsol": 48}}], "agreement_of_the_methods": "Each of the defect's volumes and slopes has 3 to 4 methods. Of the 21 that aren't close to zero, they differ on the sign of 1 (the shift of (0/-1) from the valence band), and their range is a median 19% of the largest size. They differ on the order of the charges' volumes.", "series_in_HSE06": {"hydrostatic_pressure": {"volume_change_%": [-1.5, 0.0, 1.5], "pressure_GPa": [3.99, 0.0, -3.74], "band_gap_eV": [8.369, 8.17, 7.973], "charge_+1": {"change_in_formation_energy_meV": [216, 0, -220], "the_same_at_the_conduction_band_meV": [414, 0, -417], "mean_distance_from_Zn_to_its_5_nearest_O_Å": [1.964, 1.973, 1.981], "mean_distance_from_Zn_to_its_6_nearest_O_Å": [1.992, 2.006, 2.022]}, "charge_0": {"change_in_formation_energy_meV": [244, 0, -248], "mean_distance_from_Zn_to_its_5_nearest_O_Å": [1.99, 2.001, 2.011]}, "charge_-1": {"change_in_formation_energy_meV": [243, 0, -241], "mean_distance_from_Zn_to_its_6_nearest_O_Å": [2.027, 2.038, 2.049], "mean_distance_from_Zn_to_its_5_nearest_O_Å": [1.99, 2.003, 2.016]}, "(+1/0)_between_different_centres_above_the_valence_band_eV": [0.594, 0.565, 0.536], "(0/-1)_between_different_centres_above_the_valence_band_eV": [1.011, 1.012, 1.02]}, "biaxial_strain_on_(0 0 1)": {"strain_%": [-2.0, -1.0, 0.0, 1.0, 2.0], "stress_GPa": [-13.01, -6.29, 0.0, 5.88, 11.37], "volume_change_per_unit_strain": 1.52, "band_gap_eV": [8.594, 8.408, 8.17, 7.843, 7.519], "rise_of_the_valence_top_beyond_its_mean_slope_meV": [222, 88, 0, -2, -6], "charge_+1": {"change_in_formation_energy_meV": [489, 231, 0, -175, -391], "the_same_at_the_conduction_band_meV": [913, 469, 0, -502, -1042], "mean_distance_from_Zn_to_its_5_nearest_O_Å": [1.95, 1.962, 1.973, 1.984, 2.011], "mean_distance_from_Zn_to_its_6_nearest_O_Å": [1.978, 1.991, 2.006, 2.023, 2.038]}, "charge_0": {"change_in_formation_energy_meV": [475, 246, 0, -267, -557], "mean_distance_from_Zn_to_its_5_nearest_O_Å": [1.978, 1.989, 2.001, 2.012, 2.023]}, "charge_-1": {"change_in_formation_energy_meV": [482, 269, 0, -364, -737], "mean_distance_from_Zn_to_its_6_nearest_O_Å": [2.012, 2.025, 2.038, 2.052, 2.066], "mean_distance_from_Zn_to_its_5_nearest_O_Å": [1.974, 1.988, 2.003, 2.02, 2.042]}, "(+1/0)_between_different_centres_above_the_valence_band_eV": [0.551, 0.58, 0.565, 0.473, 0.399], "(0/-1)_between_different_centres_above_the_valence_band_eV": [1.02, 1.034, 1.012, 0.915, 0.832]}, "uniaxial_stress_along_[1 0 0]_unless_another_is_named": {"strain_%": [-1.0, 0.0, 1.0], "stress_GPa": [-4.3, 0.0, 4.23], "volume_change_per_unit_strain": 0.53, "band_gap_eV": [8.242, 8.17, 8.053], "rise_of_the_valence_top_beyond_its_mean_slope_meV": [40, 0, 0], "charge_+1": {"direction": ["[1 0 0]", null, "[1 1 0]"], "change_in_formation_energy_meV": [81, 0, -81], "the_same_at_the_conduction_band_meV": [153, 0, -198], "mean_distance_from_Zn_to_its_5_nearest_O_Å": [1.967, 1.973, 1.97], "mean_distance_from_Zn_to_its_6_nearest_O_Å": [2.001, 2.006, 2.014]}, "charge_0": {"direction": ["[1 1 0]", null, "[0 1 0]"], "change_in_formation_energy_meV": [69, 0, -110], "mean_distance_from_Zn_to_its_5_nearest_O_Å": [1.995, 2.001, 2.005]}, "charge_-1": {"direction": ["[0 1 0]", null, "[1 0 0]"], "change_in_formation_energy_meV": [67, 0, -156], "mean_distance_from_Zn_to_its_6_nearest_O_Å": [2.032, 2.038, 2.044], "mean_distance_from_Zn_to_its_5_nearest_O_Å": [1.996, 2.003, 2.007]}, "(+1/0)_between_different_centres_above_the_valence_band_eV": [0.552, 0.565, 0.535], "(0/-1)_between_different_centres_above_the_valence_band_eV": [1.01, 1.012, 0.966]}}, "run_times": ["HSE06 relaxation and search for lower states of the perfect supercell, in the DFT code (190 atoms): 35 s on one H200.", "HSE06 relaxation and search for lower states, in the DFT code, 3 runs (190 atoms): 37 to 51 s each on one H100.", "HSE06 relaxations and searches for lower states under strain of the perfect supercell, in the DFT code (190 atoms): 43 s on one H100.", "HSE06 relaxations and searches for lower states under strain of the perfect supercell, in the DFT code, 4 runs (190 atoms): 38 to 74 s each on one H200.", "HSE06 relaxations and searches for lower states under strain, in the DFT code, 3 runs (190 atoms): 212 to 221 s each on one H100.", "DD-r²SCAN relaxation and search for lower states of the perfect supercell, in the DFT code (190 atoms): 36 s on one H200.", "DD-r²SCAN relaxation and search for lower states, in the DFT code, 3 runs (190 atoms): 60 to 92 s each on one H100.", "r²SCAN relaxation and search for lower states of the perfect supercell, in the DFT code (190 atoms): 118 s on 8 vCPUs (AMD EPYC).", "r²SCAN relaxation and search for lower states, in the DFT code, 3 runs (190 atoms): 264 to 817 s each on 8 vCPUs (AMD EPYC 9755).", "HSEsol relaxation and search for lower states of the perfect supercell, in the DFT code (190 atoms): 35 s on one H200.", "HSEsol relaxation and search for lower states, in the DFT code, 3 runs (190 atoms): 46 to 78 s each on one H100."]}